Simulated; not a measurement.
{"formula": "NaCa2AtO6", "space_group": "P2_1/c", "property": "effective masses", "method": {"name": "r²SCAN without spin–orbit coupling or phonons, as the bare bands' conductivity masses, averaged over each edge's carriers at 300 K", "program": "The DFT code and BoltzTraP2 26.3.1"}, "notes": ["A carrier's mass is the harmonic mean over directions.", "The distance to the next band is the least at one k-point, among the states within 0.1 eV of the edge.", "A density-of-states mass gives the effective density of states at 300 K, and can lie under the conductivity mass where a band isn't parabolic.", "Spin–orbit coupling on its heavy atoms can change the masses markedly.", "Coordinates of k are in the reciprocal axes of the conventional cell.", "The remaining notes are on the crystal's structure and ground state.", "Nearly all the compounds of At from which the hull is built are copies of like elements' compounds, so a missing competing phase is likelier than usual.", "Spin–orbit coupling, left out unless a result names it, is strong in At. In our r²SCAN tests it raised four astatides' formation energies by 0.2 eV per At atom, lowered KAtF₄'s by as much, and narrowed the astatides' gaps by up to 0.9 eV.", "The gap in r²SCAN is typically 20 to 30% too narrow, by our tests."], "caution": "Some of these results are doubtful; see the notes after them.", "structure": {"cell": {"a": 5.624, "b": 5.911, "c": 9.749, "beta": 123.35}, "sites": [["Na", "2a", 0, 0, 0], ["Ca", "4e", 0.217, 0.0585, 0.7391], ["At", "2d", 0.5, 0, 0.5], ["O", "4e", 0.1648, 0.1797, 0.4526], ["O", "4e", 0.247, 0.7284, 0.4155], ["O", "4e", 0.4042, 0.0718, 0.2755]], "relaxed_in": "r²SCAN", "starting_structure": "a guess, made by putting other elements into another crystal's structure, with its cell estimated from like compounds, by learned potentials and a fit to DFT's volumes"}, "values": {"electron_mass_mₑ": 0.98, "electron_masses_by_direction_mₑ": {"along b": 0.85, "at 10° from the normal to the bc plane": 1.0, "at 10° from c": 1.1}, "electron_density_of_states_mass_mₑ": 0.91, "effective_density_of_conduction_states_at_300_K_per_cm3": 2.2e+19, "conduction_bottom_at": "Γ", "distance_to_the_next_conduction_band_eV": 0.27, "hole_mass_mₑ": 18, "hole_masses_by_direction_mₑ": {"at 5° from the normal to the bc plane": 14, "along b": 20, "at 5° from c": 21}, "hole_density_of_states_mass_mₑ": 16, "effective_density_of_valence_states_at_300_K_per_cm3": 1.6e+21, "valence_top_at": "zone-boundary point k = (0.5, 0, 0)", "distance_to_the_next_valence_band_eV": 0.0}, "ground_state": {"method": "r²SCAN", "program": "dft", "energy_above_hull_meV_per_atom": 0, "magnetic_order": "none"}, "notes_on_the_results": {"on_the_method": {"known_error": "We have no test on bands as narrow as its holes', whose masses depend strongly on the functional, and whose real carriers often hop as small polarons, while in our tests the electrons' masses of 12 semiconductors were 8% off HSE06's."}}, "run_times": {"this_property": ["r²SCAN single point with band energies, 5 runs (20 atoms, 36 k-points): from 6 s (bands at 63 k-points) to 1.9 min (bands at 296 k-points) on 16 vCPUs, summing to 3.7 min.", "BoltzTraP2, band interpolation and Boltzmann transport (20 atoms, 8 bands, 446 irreducible k-points): 6 s on 4 vCPUs (Intel Xeon).", "Together these used 60 vCPU-minutes."]}}